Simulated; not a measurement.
{"formula": "Eu4BiI5", "space_group": "C2/m", "property": "altermagnetism and spin splitting", "method": {"name": "r²SCAN+rVV10", "program": "dft", "known_error": "Its classing of a given order agreed with a second analysis for all 137 antiferromagnets in our tests, so it is as sure as the calculated order and structure."}, "notes": ["These values belong to the calculated collinear order, which may well not be the real one, and another order would have others.", "The values leave out spin–orbit coupling.", "The remaining notes are on the crystal's structure and ground state.", "r²SCAN can make the volume of a compound of divalent Eu 5% too small.", "r²SCAN puts europium's filled 4f states too high, so the real gap may be much wider than r²SCAN's.", "The ground state's band edges weren't searched for again with spin–orbit coupling, so its gap with that may be too wide. The ground state's two gaps alone don't show whether spin–orbit coupling has inverted the bands.", "With spin–orbit coupling a gap in r²SCAN+rVV10 is usually too narrow, unless the bands are inverted, so it needn't be nearer the real one than the gap without.", "r²SCAN+rVV10 can choose the wrong magnetic order, or give one to a crystal that really has none."], "values": {"is_altermagnet": false, "largest_spin_moment_within_a_sphere_μB": 6.94}, "structure": {"cell": {"a": 20.224, "b": 4.671, "c": 9.156, "beta": 105.29}, "sites": [["Eu", "4i", 0.165, 0, 0.1003], ["Eu", "4i", 0.4954, 0, 0.7534], ["Bi", "2a", 0, 0, 0], ["I", "2c", 0, 0, 0.5], ["I", "4i", 0.3329, 0, 0.1576], ["I", "4i", 0.3282, 0, 0.6518]], "relaxed_in": "r²SCAN+rVV10", "starting_structure": "a guess, made by putting other elements into another crystal's structure, and relaxing or resizing it with learned potentials"}, "ground_state": {"method": "r²SCAN+rVV10", "program": "dft", "energy_above_hull_meV_per_atom": 8, "magnetic_order": "antiferromagnetic"}, "notes_on_the_results": {"notes": ["In the calculated order, spins are opposed in all of the Eu2–Eu2 pairs at 4.47 Å and in none of the Eu1–Eu2 pairs at 4.48 Å. An element's sites are numbered as they come in the structure. The real crystal's pattern can be another.", "It isn't an altermagnet, since a translation takes one spin's atoms to the other's, which makes the two spins' bands the same at every k-point. None of the orders that were searched is one."]}}